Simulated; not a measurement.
{"material": "Pnma Sb₂S₃(100) on Ia-3 Gd₂O₃(110)", "family": "junctions of semiconductors and insulators", "design": {"substrate": "Gd2O3", "film": "Sb2S3", "fit": 1}, "method": "One abrupt interface between two stoichiometric slabs in vacuum, at 0 K, with the film strained to the substrate. Indices are on the axes of each space group's standard setting. Each crystal was relaxed beforehand in r²SCAN+rVV10 in VASP. The learned potential PET-MAD ranked its faces and endings, and with D3 chose the arrangement, and but for magnetic metals and some other magnets set the film's thinning and inner displacements and each slab's far face, which DFT holds as they are. r²SCAN+rVV10 in our DFT code (PAW, 480 eV, dipole correction) relaxed up to 6 Å on each side of the interface, and the same atoms of each slab alone, for up to three pairs of endings. The values are those of the pair with the highest work of separation less the cost of its two cuts, which is the potential's less what the bare slabs gain in DFT. Band edges are those of the unstrained bulk crystals in HSE06, plus any spin–orbit shift from r²SCAN in VASP, lined up by the atoms' potentials in each slab's middle, and followed to the interface along any field there.", "check_against_measurements": {"summary": "The valence offsets were compared with published measurements on 103 pairs, whatever face was measured, and the conduction offsets on 40, many of them derived from measured gaps. They were 0.91 and 0.93 eV off (root mean square). Half of the valence offsets were within 0.38 eV, but 19 missed by over 1 eV, and the worst by 3.9 eV. Sorted afterwards, those with a face that is said to be made neutral by a partly filled plane, or with a warning of a field, did no better than predicting no change, and those with a gap of over 6 eV were about 1.2 eV off. The work and the dipole are unchecked. About a fifth of the library was added after this comparison: most of its magnets, ordered alloys and semimetals, every crystal of over 24 atoms, and those with Pr, Nd or a noble gas.", "properties": {"valence offset": {"bar": "missed, with a mean error in a change of 0.92 eV, against a bar of 0.35 and 1.76 for predicting no change", "least_change_taken_as_resolved": "0.95 eV"}, "conduction offset": {"bar": "missed, with a mean error in a change of 0.70 eV, against a bar of 0.35 and 1.42 for predicting no change", "least_change_taken_as_resolved": "0.95 eV"}}}, "known_limit": "Where our DFT code holds a lanthanide's 4f shell in the core, it uses pslibrary's PAW files with an added f projector. That projector was set by agreement with VASP, so a repeat in VASP isn't wholly independent.", "warnings": ["The 4f electrons of Gd are held in the core, as for a trivalent atom, by pslibrary's PAW files with an added f projector that was set by agreement with VASP.", "Only those faces of Gd₂O₃ that have small cells were tried, so it may have one of lower energy.", "Nothing tests how far the two crystals would react in time, or whether this interface could be grown. Other faces, endings or oxygen contents can give very different values."], "caution": "Some of these results are doubtful; see the notes after them.", "substrate": {"formula": "Gd2O3", "space_group": "Ia-3", "lattice_lengths_A": [10.717, 10.717, 10.717], "face": "(110)", "cells_in_the_ending": 1, "outer_planes_before_relaxing": "GdO₃, Gd₃O₂ at 0.4 Å, O at 0.6 Å, Gd₃O₃ at 2.1 Å", "on_the_relaxed_bare_face": "each element's outermost atom lies at a depth of 0.0 Å for O and 0.2 Å for Gd", "hse06_gap_eV": 5.39, "r2scan_rvv10_gap_without_spin_orbit_coupling_eV": 4.34, "spin_orbit_coupling_included": true, "bare_ionisation_energy_eV": 5.9, "bare_electron_affinity_eV": 0.5}, "film": {"formula": "Sb2S3", "space_group": "Pnma", "lattice_lengths_A": [11.443, 3.839, 11.22], "face": "(100)", "cells_in_the_ending": 1, "outer_planes_before_relaxing": "S, SbS at 0.8 Å, SbS at 1.9 Å, SbS at 2.8 Å", "on_the_relaxed_bare_face": "each element's outermost atom lies at a depth of 0.0 Å for S and 0.8 Å for Sb", "note": "The lattice lengths are the unstrained crystal's, and the bare levels the strained film's.", "hse06_gap_eV": 1.78, "r2scan_rvv10_gap_without_spin_orbit_coupling_eV": 1.47, "spin_orbit_coupling_included": true, "bare_ionisation_energy_eV": 5.77, "bare_electron_affinity_eV": 3.98}, "fit": "4 cells of Sb₂S₃(100) on 2 of Gd₂O₃(110), with [001] along [001], in 162.4 Å² and 360 atoms; the film is strained by −1.3% and −4.5% in the plane and +3.0% along its normal", "values": {"valence_offset_eV": 1.66, "conduction_offset_eV": -1.94, "work_of_separation_J_per_m2": 0.62, "shortest_distance_across_A": 2.01, "interface_dipole_eV": 1.54, "alignment": "straddling (type I), with the lower conduction edge in Sb₂S₃ and the higher valence edge in Sb₂S₃"}, "standard_errors": {}, "definitions": {"valence_offset_eV": "The film's valence edge less the substrate's.", "conduction_offset_eV": "The film's conduction edge less the substrate's.", "work_of_separation_J_per_m2": "The energy to part the interface into two relaxed slabs, with the film still strained.", "shortest_distance_across_A": "The shortest distance between an atom of the substrate and one of the film.", "interface_dipole_eV": "How far joining raises the film's levels against the substrate's, from where a common vacuum level puts them."}, "search": ["the learned potential PET-MAD, with D3's dispersion, relaxed 64 placings of 2 pairs of endings, and has a work of separation of 0.65 J/m² for this one", "Gd₂O₃ ends, before relaxing and in one cell of its face, in GdO₃, Gd₃O₂ at 0.4 Å, O at 0.6 Å, Gd₃O₃ at 2.1 Å", "Sb₂S₃ ends, before relaxing and in one cell of its face, in S, SbS at 0.8 Å, SbS at 1.9 Å, SbS at 2.8 Å", "the potential has no spin, and was given Y in place of Gd"], "other_endings": ["in the same DFT with Gd₂O₃ ending in Gd₃O₃, GdO₃ at 0.4 Å, GdO₃ at 1.9 Å, Gd₃O₂ at 2.2 Å, which ranks 0.06 J/m² behind: valence offset +1.30 eV, conduction offset −2.30 eV, dipole +1.39 eV and work of separation 0.56 J/m², with a bare ionisation energy of 5.69 eV for Gd₂O₃ and Sb–O nearest across (its joined cell's furthest atom, of O, moved 0.72 Å)"], "bonding": "shortest distance across 2.01 Å (Sb–O, the film's atom first); contacts within 1.17 times their covalent radii and 0.7 Å of both atoms' shortest: Sb–O 1.8 per nm² at 2.01–2.07 Å, S–Gd 6.8 per nm² at 2.88–3.50 Å, Sb–Gd 1.2 per nm² at 3.77–3.85 Å", "structure": {"cell_A": [[6.187, 8.75, 0.0], [-12.375, 8.75, 0.0], [0.0, 0.0, 56.0]], "symbols": "Gd O O O Gd Gd O O O Gd O Gd O O Gd Gd O O Gd O Gd O O O Gd Gd O O O Gd O Gd O O Gd Gd O O Gd O Gd O O O Gd Gd O O O Gd O Gd O O Gd Gd O O Gd O Gd O O O Gd Gd O O O Gd O Gd O O Gd Gd O O Gd O Gd O O O Gd Gd O O O Gd O Gd O O Gd Gd O O Gd O Gd O O O Gd Gd O O O Gd O Gd O O Gd Gd O O Gd O Gd O O O Gd Gd O O O Gd O Gd O O Gd Gd O O Gd O Gd O O O Gd Gd O O O Gd O Gd O O Gd Gd O O Gd O Gd O O O Gd Gd O O O Gd O Gd O O Gd Gd O O Gd O Gd O O O Gd Gd O O O Gd O Gd O O Gd Gd O O Gd O S Sb S S Sb Sb S S Sb S S Sb S S Sb Sb S S Sb S S Sb S S Sb Sb S S Sb S S Sb S S Sb Sb S S Sb S S Sb S S Sb Sb S S Sb S S Sb S S Sb Sb S S Sb S S Sb S S Sb Sb S S Sb S S Sb S S Sb Sb S S Sb S S Sb S S Sb Sb S S Sb S S Sb S S Sb Sb S S Sb S S Sb S S Sb Sb S S Sb S S Sb S S Sb Sb S S Sb S S Sb S S Sb Sb S S Sb S S Sb S S Sb Sb S S Sb S S Sb S S Sb Sb S S Sb S S Sb S S Sb Sb S S Sb S", "substrate_atoms": 200, "positions_from_the_learned_potential_A": [[1.77, 5.19, 7.21], [5.5, 8.12, 7.18], [-7.15, 9.62, 7.14], [-8.4, 13.95, 7.26], [-7.93, 11.72, 7.41], [-1.78, 7.34, 7.41], [-5.81, 12.05, 7.55], [2.1, 3.13, 7.49], [-0.42, 5.6, 7.37], [-4.99, 9.95, 7.56], [-0.76, 8.65, 8.74], [4.45, 6.7, 8.76], [2.08, 6.52, 8.88], [-0.49, 2.3, 9.03], [-1.51, 4.33, 9.0], [-7.76, 8.74, 9.06], [-5.69, 15.15, 9.17], [-8.32, 10.93, 9.41], [-10.67, 10.77, 9.34], [-5.51, 8.86, 9.41], [-1.33, 7.49, 10.76], [-5.69, 12.04, 10.8], [-8.27, 14.42, 10.78], [-0.48, 5.33, 10.89], [1.74, 5.74, 10.98], [-4.46, 10.14, 10.97], [2.07, 3.52, 11.04], [0.83, 7.92, 11.13], [-11.51, 9.54, 11.14], [-7.92, 12.19, 11.2], [3.95, 8.74, 12.49], [-4.83, 13.26, 12.57], [-2.35, 6.8, 12.58], [-8.54, 10.62, 12.72], [-7.73, 15.31, 12.81], [1.55, 2.19, 12.81], [-0.74, 2.5, 12.9], [2.35, 6.32, 13.03], [1.74, 8.61, 13.05], [-7.04, 13.13, 13.13], [-4.45, 9.71, 14.47], [2.24, 3.55, 14.54], [-0.86, 5.19, 14.55], [-11.36, 9.63, 14.63], [-1.74, 7.38, 14.7], [-7.93, 11.76, 14.7], [0.49, 7.81, 14.78], [5.18, 7.49, 14.86], [-6.68, 9.86, 14.87], [1.35, 5.61, 14.94], [-6.93, 13.05, 16.28], [1.35, 2.32, 16.36], [-4.1, 10.89, 16.37], [2.6, 6.7, 16.5], [-7.73, 8.75, 16.6], [-1.55, 4.38, 16.6], [-8.79, 10.8, 16.69], [-2.08, 6.61, 16.82], [-7.54, 15.18, 16.84], [0.74, 4.45, 16.92], [-7.54, 11.89, 18.26], [0.49, 7.64, 18.33], [-11.36, 10.02, 18.34], [-6.68, 9.69, 18.42], [-4.45, 10.12, 18.49], [1.74, 5.74, 18.49], [5.18, 7.87, 18.56], [-5.33, 12.31, 18.65], [-8.43, 13.95, 18.66], [-1.74, 7.79, 18.73], [0.84, 4.35, 20.0], [-7.92, 8.89, 20.12], [-8.59, 11.14, 20.07], [-5.45, 15.01, 20.28], [-10.82, 10.93, 20.35], [-7.72, 15.31, 20.32], [2.37, 6.9, 20.42], [-3.8, 10.74, 20.58], [-1.35, 4.23, 20.57], [-10.17, 8.74, 20.66], [1.75, 5.3, 21.94], [5.33, 7.89, 22.2], [-7.0, 9.64, 22.02], [-8.26, 14.01, 22.08], [-7.9, 11.75, 22.21], [-1.84, 7.32, 22.26], [-5.65, 12.23, 22.33], [2.15, 3.13, 22.3], [-0.45, 5.48, 22.36], [-4.82, 9.98, 22.53], [-0.84, 8.78, 23.66], [4.33, 6.66, 23.72], [2.12, 6.57, 23.7], [-0.33, 2.45, 23.68], [-4.55, 13.13, 23.95], [-7.65, 8.84, 24.1], [-6.09, 14.7, 24.58], [-8.29, 11.02, 24.17], [-10.51, 10.82, 24.22], [-5.42, 8.82, 24.23], [-1.32, 13.94, 7.21], [-3.78, 8.12, 7.18], [2.13, 9.62, 7.14], [-5.31, 5.2, 7.26], [1.35, 11.72, 7.41], [-4.88, 16.09, 7.41], [-2.71, 3.3, 7.55], [-1.0, 11.88, 7.49], [-3.51, 14.35, 7.37], [4.29, 9.95, 7.56], [-10.04, 8.65, 8.74], [-4.83, 6.7, 8.76], [-7.2, 6.52, 8.88], [-3.58, 11.05, 9.03], [-4.6, 13.08, 9.0], [1.52, 8.74, 9.06], [-2.59, 6.4, 9.17], [0.96, 10.93, 9.41], [-1.39, 10.77, 9.34], [3.77, 8.86, 9.41], [-4.43, 16.24, 10.76], [-2.6, 3.29, 10.8], [-5.17, 5.67, 10.78], [-3.57, 14.08, 10.89], [-7.54, 5.74, 10.98], [-1.36, 1.39, 10.97], [-1.02, 12.27, 11.04], [-8.45, 7.92, 11.13], [-2.23, 9.54, 11.14], [-4.82, 3.44, 11.2], [-5.33, 8.74, 12.49], [-1.74, 4.51, 12.57], [-5.45, 15.55, 12.58], [0.74, 10.62, 12.72], [-4.64, 6.56, 12.81], [-1.55, 10.94, 12.81], [-3.83, 11.25, 12.9], [-6.93, 6.32, 13.03], [-7.54, 8.61, 13.05], [-3.95, 4.38, 13.13], [-1.35, 0.96, 14.47], [-0.86, 12.3, 14.54], [-3.95, 13.94, 14.55], [-2.08, 9.63, 14.63], [-4.83, 16.13, 14.7], [1.35, 11.76, 14.7], [-8.79, 7.81, 14.78], [-4.1, 7.49, 14.86], [2.6, 9.86, 14.87], [-7.93, 5.61, 14.94], [-3.83, 4.3, 16.28], [-1.74, 11.07, 16.36], [-1.01, 2.14, 16.37], [-6.68, 6.7, 16.5], [1.55, 8.75, 16.6], [-4.64, 13.13, 16.6], [0.49, 10.8, 16.69], [-5.18, 15.36, 16.82], [-4.45, 6.43, 16.84], [-2.35, 13.2, 16.92], [-4.45, 3.14, 18.26], [-8.79, 7.64, 18.33], [-2.08, 10.02, 18.34], [2.6, 9.69, 18.42], [-1.35, 1.37, 18.49], [-7.54, 5.74, 18.49], [-4.1, 7.87, 18.56], [-2.24, 3.56, 18.65], [-5.33, 5.2, 18.66], [-11.02, 7.79, 18.73], [-2.23, 13.12, 20.05], [1.33, 8.88, 20.1], [0.76, 11.18, 20.15], [-2.35, 6.22, 20.25], [-1.55, 10.92, 20.35], [-4.65, 6.56, 20.33], [-6.93, 6.88, 20.39], [-0.76, 1.92, 20.58], [-4.42, 13.0, 20.56], [-0.87, 8.75, 20.65], [-7.5, 5.39, 21.99], [-3.99, 7.94, 22.0], [2.17, 9.58, 22.1], [-5.22, 5.21, 22.05], [1.36, 11.79, 22.23], [-4.77, 16.24, 22.26], [-2.6, 3.4, 22.33], [-0.95, 11.8, 22.42], [-3.62, 14.27, 22.42], [-1.68, 1.29, 22.53], [-9.99, 8.81, 23.64], [-4.9, 6.78, 23.77], [-7.16, 6.76, 23.56], [-3.49, 11.25, 23.98], [-1.44, 4.4, 23.98], [1.37, 8.59, 23.84], [-2.79, 6.09, 23.84], [0.93, 10.77, 24.52], [-1.41, 10.75, 24.19], [3.63, 8.78, 24.43], [-1.58, 7.96, 48.86], [-0.96, 5.55, 48.09], [1.62, 9.2, 48.05], [-3.54, 5.18, 46.83], [-0.59, 9.35, 46.86], [-3.19, 2.4, 46.0], [-0.4, 6.34, 45.83], [0.67, 11.13, 44.93], [-2.91, 6.06, 44.61], [-2.39, 3.53, 43.9], [-0.82, 9.01, 42.87], [1.72, 9.31, 42.22], [-0.85, 5.71, 41.94], [1.16, 11.81, 40.98], [-1.68, 7.82, 40.78], [-2.24, 3.73, 40.14], [1.12, 8.51, 39.94], [-3.06, 5.85, 38.98], [0.55, 11.0, 38.71], [-3.09, 2.56, 38.04], [-1.54, 8.03, 36.99], [-1.0, 5.54, 36.32], [1.58, 9.13, 36.05], [-3.53, 5.22, 35.09], [-0.7, 9.2, 34.89], [-3.22, 2.36, 34.26], [-0.39, 6.35, 34.04], [0.7, 11.18, 33.1], [-2.92, 6.04, 32.82], [-2.37, 3.54, 32.16], [-1.0, 8.99, 31.2], [1.9, 9.39, 30.25], [-1.03, 5.8, 30.24], [-4.31, 3.9, 29.2], [-1.63, 7.92, 29.03], [-1.98, 4.18, 28.49], [1.02, 8.44, 28.1], [-2.62, 6.0, 26.94], [1.15, 11.38, 26.46], [-2.58, 2.8, 26.06], [1.52, 5.77, 48.86], [2.13, 3.36, 48.09], [4.71, 7.01, 48.05], [-0.45, 2.99, 46.83], [2.5, 7.16, 46.86], [-0.1, 0.21, 46.0], [2.69, 4.15, 45.83], [3.76, 8.94, 44.93], [0.18, 3.87, 44.61], [0.71, 1.34, 43.9], [2.27, 6.82, 42.87], [4.81, 7.12, 42.22], [2.24, 3.52, 41.94], [4.25, 9.63, 40.98], [1.42, 5.63, 40.78], [0.86, 1.54, 40.14], [4.21, 6.32, 39.94], [0.04, 3.67, 38.98], [3.65, 8.82, 38.71], [0.01, 0.37, 38.04], [1.55, 5.84, 36.99], [2.1, 3.35, 36.32], [4.67, 6.94, 36.05], [-0.43, 3.03, 35.09], [2.4, 7.02, 34.89], [-0.12, 0.17, 34.26], [2.7, 4.16, 34.04], [3.79, 8.99, 33.1], [0.17, 3.85, 32.82], [0.72, 1.35, 32.16], [2.17, 7.03, 31.09], [4.97, 7.46, 30.29], [2.38, 3.55, 29.99], [4.26, 9.71, 29.35], [1.57, 5.99, 28.91], [1.07, 2.23, 28.03], [4.04, 6.32, 28.18], [0.97, 3.99, 26.37], [3.93, 9.09, 26.42], [0.16, 0.32, 26.01], [-7.77, 12.34, 48.86], [-7.15, 9.93, 48.09], [-4.57, 13.57, 48.05], [-9.73, 9.55, 46.83], [-6.78, 13.72, 46.86], [-9.38, 6.77, 46.0], [-6.59, 10.71, 45.83], [-5.52, 15.51, 44.93], [-9.1, 10.44, 44.61], [-8.57, 7.91, 43.9], [-7.01, 13.38, 42.87], [-4.47, 13.69, 42.22], [-7.04, 10.08, 41.94], [-5.03, 16.19, 40.98], [-7.86, 12.2, 40.78], [-8.43, 8.1, 40.14], [-5.07, 12.88, 39.94], [-9.25, 10.23, 38.98], [-5.63, 15.38, 38.71], [-9.28, 6.93, 38.04], [-7.73, 12.4, 36.99], [-7.18, 9.91, 36.32], [-4.61, 13.5, 36.05], [-9.71, 9.59, 35.09], [-6.88, 13.58, 34.89], [-9.4, 6.73, 34.26], [-6.58, 10.72, 34.04], [-5.49, 15.55, 33.1], [-9.11, 10.41, 32.82], [-8.56, 7.92, 32.16], [-6.83, 13.4, 30.98], [-4.46, 14.01, 30.28], [-7.0, 10.09, 30.04], [-5.08, 16.3, 29.27], [-7.77, 12.43, 28.9], [-8.23, 8.44, 28.47], [-4.83, 12.87, 28.03], [-9.15, 10.3, 27.06], [-5.61, 15.35, 26.53], [-3.26, 15.35, 25.87], [-4.67, 10.15, 48.86], [-4.05, 7.74, 48.09], [-1.47, 11.39, 48.05], [-6.64, 7.37, 46.83], [-3.69, 11.54, 46.86], [-6.28, 4.58, 46.0], [-3.5, 8.53, 45.83], [-2.43, 13.32, 44.93], [-6.01, 8.25, 44.61], [-5.48, 5.72, 43.9], [-3.92, 11.2, 42.87], [-1.37, 11.5, 42.22], [-3.95, 7.9, 41.94], [-1.94, 14.0, 40.98], [-4.77, 10.01, 40.78], [-5.33, 5.92, 40.14], [-1.97, 10.69, 39.94], [-6.15, 8.04, 38.98], [-2.54, 13.19, 38.71], [-6.18, 4.75, 38.04], [-4.64, 10.21, 36.99], [-4.09, 7.73, 36.32], [-1.52, 11.32, 36.05], [-6.62, 7.41, 35.09], [-3.79, 11.39, 34.89], [-6.31, 4.54, 34.26], [-3.48, 8.54, 34.04], [-2.39, 13.36, 33.1], [-6.01, 8.23, 32.82], [-5.47, 5.73, 32.16], [-3.89, 11.16, 31.01], [-1.46, 11.34, 30.47], [-4.16, 7.76, 29.93], [-1.55, 14.13, 29.01], [-4.7, 10.03, 28.87], [-5.07, 6.1, 28.0], [-1.83, 10.65, 28.09], [-6.41, 8.43, 26.89], [-2.44, 13.15, 27.02], [-6.0, 4.73, 25.71]], "relaxed_positions_A": [[1.77, 5.19, 7.21], [5.5, 8.12, 7.18], [-7.15, 9.62, 7.14], [-8.4, 13.95, 7.26], [-7.93, 11.72, 7.41], [-1.78, 7.34, 7.41], [-5.81, 12.05, 7.55], [2.1, 3.13, 7.49], [-0.42, 5.6, 7.37], [-4.99, 9.95, 7.56], [-0.76, 8.65, 8.74], [4.45, 6.7, 8.76], [2.08, 6.52, 8.88], [-0.49, 2.3, 9.03], [-1.51, 4.33, 9.0], [-7.76, 8.74, 9.06], [-5.69, 15.15, 9.17], [-8.32, 10.93, 9.41], [-10.67, 10.77, 9.34], [-5.51, 8.86, 9.41], [-1.33, 7.49, 10.76], [-5.69, 12.04, 10.8], [-8.27, 14.42, 10.78], [-0.48, 5.33, 10.89], [1.74, 5.74, 10.98], [-4.46, 10.14, 10.97], [2.07, 3.52, 11.04], [0.83, 7.92, 11.13], [-11.51, 9.54, 11.14], [-7.92, 12.19, 11.2], [3.95, 8.74, 12.49], [-4.83, 13.26, 12.57], [-2.35, 6.8, 12.58], [-8.54, 10.62, 12.72], [-7.73, 15.31, 12.81], [1.55, 2.19, 12.81], [-0.74, 2.5, 12.9], [2.35, 6.32, 13.03], [1.74, 8.61, 13.05], [-7.04, 13.13, 13.13], [-4.45, 9.71, 14.47], [2.24, 3.55, 14.54], [-0.86, 5.19, 14.55], [-11.36, 9.63, 14.63], [-1.74, 7.38, 14.7], [-7.93, 11.76, 14.7], [0.49, 7.81, 14.78], [5.18, 7.49, 14.86], [-6.68, 9.86, 14.87], [1.35, 5.61, 14.94], [-6.93, 13.05, 16.28], [1.35, 2.32, 16.36], [-4.1, 10.89, 16.37], [2.6, 6.7, 16.5], [-7.73, 8.75, 16.6], [-1.55, 4.38, 16.6], [-8.79, 10.8, 16.69], [-2.08, 6.61, 16.82], [-7.54, 15.18, 16.84], [0.74, 4.45, 16.92], [-7.54, 11.89, 18.26], [0.49, 7.64, 18.33], [-11.36, 10.02, 18.34], [-6.68, 9.69, 18.42], [-4.45, 10.12, 18.49], [1.74, 5.74, 18.49], [5.18, 7.87, 18.56], [-5.33, 12.31, 18.65], [-8.43, 13.95, 18.66], [-1.74, 7.79, 18.73], [0.82, 4.34, 20.04], [-7.91, 8.89, 20.16], [-8.58, 11.15, 20.11], [-5.45, 15.03, 20.31], [-10.83, 10.93, 20.39], [-7.71, 15.33, 20.37], [2.37, 6.9, 20.46], [-3.81, 10.73, 20.61], [-1.37, 4.22, 20.63], [-10.15, 8.74, 20.69], [1.75, 5.3, 21.99], [5.35, 7.86, 22.3], [-7.01, 9.62, 22.11], [-8.25, 14.01, 22.15], [-7.89, 11.75, 22.26], [-1.84, 7.34, 22.31], [-5.64, 12.25, 22.4], [2.16, 3.13, 22.37], [-0.45, 5.5, 22.42], [-4.82, 9.99, 22.6], [-0.87, 8.8, 23.74], [4.33, 6.61, 23.85], [2.11, 6.52, 23.82], [-0.29, 2.47, 23.73], [-4.58, 13.13, 24.07], [-7.64, 8.86, 24.24], [-6.13, 14.66, 24.83], [-8.26, 11.09, 24.27], [-10.5, 10.87, 24.34], [-5.4, 8.84, 24.35], [-1.32, 13.94, 7.21], [-3.78, 8.12, 7.18], [2.13, 9.62, 7.14], [-5.31, 5.2, 7.26], [1.35, 11.72, 7.41], [-4.88, 16.09, 7.41], [-2.71, 3.3, 7.55], [-1.0, 11.88, 7.49], [-3.51, 14.35, 7.37], [4.29, 9.95, 7.56], [-10.04, 8.65, 8.74], [-4.83, 6.7, 8.76], [-7.2, 6.52, 8.88], [-3.58, 11.05, 9.03], [-4.6, 13.08, 9.0], [1.52, 8.74, 9.06], [-2.59, 6.4, 9.17], [0.96, 10.93, 9.41], [-1.39, 10.77, 9.34], [3.77, 8.86, 9.41], [-4.43, 16.24, 10.76], [-2.6, 3.29, 10.8], [-5.17, 5.67, 10.78], [-3.57, 14.08, 10.89], [-7.54, 5.74, 10.98], [-1.36, 1.39, 10.97], [-1.02, 12.27, 11.04], [-8.45, 7.92, 11.13], [-2.23, 9.54, 11.14], [-4.82, 3.44, 11.2], [-5.33, 8.74, 12.49], [-1.74, 4.51, 12.57], [-5.45, 15.55, 12.58], [0.74, 10.62, 12.72], [-4.64, 6.56, 12.81], [-1.55, 10.94, 12.81], [-3.83, 11.25, 12.9], [-6.93, 6.32, 13.03], [-7.54, 8.61, 13.05], [-3.95, 4.38, 13.13], [-1.35, 0.96, 14.47], [-0.86, 12.3, 14.54], [-3.95, 13.94, 14.55], [-2.08, 9.63, 14.63], [-4.83, 16.13, 14.7], [1.35, 11.76, 14.7], [-8.79, 7.81, 14.78], [-4.1, 7.49, 14.86], [2.6, 9.86, 14.87], [-7.93, 5.61, 14.94], [-3.83, 4.3, 16.28], [-1.74, 11.07, 16.36], [-1.01, 2.14, 16.37], [-6.68, 6.7, 16.5], [1.55, 8.75, 16.6], [-4.64, 13.13, 16.6], [0.49, 10.8, 16.69], [-5.18, 15.36, 16.82], [-4.45, 6.43, 16.84], [-2.35, 13.2, 16.92], [-4.45, 3.14, 18.26], [-8.79, 7.64, 18.33], [-2.08, 10.02, 18.34], [2.6, 9.69, 18.42], [-1.35, 1.37, 18.49], [-7.54, 5.74, 18.49], [-4.1, 7.87, 18.56], [-2.24, 3.56, 18.65], [-5.33, 5.2, 18.66], [-11.02, 7.79, 18.73], [-2.24, 13.12, 20.09], [1.34, 8.89, 20.13], [0.78, 11.2, 20.22], [-2.36, 6.22, 20.29], [-1.55, 10.92, 20.39], [-4.66, 6.56, 20.37], [-6.93, 6.87, 20.44], [-0.78, 1.89, 20.63], [-4.43, 13.0, 20.6], [-0.85, 8.75, 20.69], [-7.51, 5.38, 22.06], [-4.01, 7.94, 22.06], [2.17, 9.54, 22.19], [-5.22, 5.21, 22.12], [1.37, 11.79, 22.33], [-4.75, 16.26, 22.31], [-2.59, 3.41, 22.44], [-0.97, 11.8, 22.52], [-3.64, 14.27, 22.5], [-1.68, 1.27, 22.61], [-9.97, 8.86, 23.7], [-4.89, 6.78, 23.87], [-7.18, 6.77, 23.65], [-3.51, 11.24, 24.08], [-1.41, 4.43, 24.11], [1.35, 8.56, 23.93], [-2.77, 6.11, 23.93], [0.96, 10.76, 24.62], [-1.42, 10.77, 24.34], [3.63, 8.76, 24.53], [-1.59, 7.94, 48.97], [-0.97, 5.53, 48.2], [1.61, 9.17, 48.16], [-3.55, 5.15, 46.94], [-0.6, 9.32, 46.97], [-3.2, 2.37, 46.11], [-0.41, 6.31, 45.94], [0.66, 11.1, 45.04], [-2.92, 6.04, 44.72], [-2.39, 3.51, 44.01], [-0.83, 8.98, 42.98], [1.71, 9.29, 42.33], [-0.86, 5.68, 42.05], [1.15, 11.79, 41.09], [-1.68, 7.8, 40.89], [-2.25, 3.7, 40.25], [1.11, 8.48, 40.05], [-3.07, 5.83, 39.09], [0.55, 10.98, 38.82], [-3.1, 2.53, 38.15], [-1.55, 8.0, 37.1], [-1.0, 5.51, 36.43], [1.57, 9.1, 36.16], [-3.53, 5.19, 35.2], [-0.7, 9.18, 35.0], [-3.22, 2.33, 34.37], [-0.4, 6.32, 34.15], [0.69, 11.15, 33.21], [-2.93, 6.01, 32.93], [-2.38, 3.52, 32.28], [-1.01, 8.99, 31.31], [1.89, 9.38, 30.36], [-1.02, 5.79, 30.37], [-4.32, 3.88, 29.3], [-1.64, 7.92, 29.16], [-1.95, 4.18, 28.62], [1.0, 8.42, 28.19], [-2.55, 5.96, 27.04], [1.18, 11.37, 26.55], [-2.56, 2.77, 26.16], [1.51, 5.75, 48.97], [2.12, 3.34, 48.2], [4.71, 6.99, 48.16], [-0.46, 2.97, 46.94], [2.49, 7.14, 46.97], [-0.1, 0.18, 46.11], [2.68, 4.13, 45.94], [3.75, 8.92, 45.04], [0.17, 3.85, 44.72], [0.7, 1.32, 44.01], [2.26, 6.79, 42.98], [4.81, 7.1, 42.33], [2.23, 3.5, 42.05], [4.24, 9.6, 41.09], [1.41, 5.61, 40.89], [0.85, 1.52, 40.25], [4.21, 6.29, 40.05], [0.03, 3.64, 39.09], [3.64, 8.79, 38.82], [-0.0, 0.35, 38.15], [1.54, 5.81, 37.1], [2.09, 3.33, 36.43], [4.66, 6.92, 36.16], [-0.44, 3.01, 35.2], [2.39, 6.99, 35.0], [-0.13, 0.14, 34.37], [2.7, 4.14, 34.15], [3.79, 8.96, 33.21], [0.17, 3.83, 32.93], [0.71, 1.33, 32.28], [2.15, 7.01, 31.2], [4.95, 7.45, 30.4], [2.39, 3.52, 30.09], [4.24, 9.68, 29.46], [1.58, 5.97, 29.0], [1.05, 2.23, 28.12], [4.04, 6.28, 28.28], [0.93, 4.03, 26.49], [3.93, 9.07, 26.5], [0.16, 0.35, 26.1], [-7.77, 12.31, 48.97], [-7.16, 9.9, 48.2], [-4.57, 13.55, 48.16], [-9.74, 9.53, 46.94], [-6.79, 13.7, 46.97], [-9.38, 6.75, 46.11], [-6.6, 10.69, 45.94], [-5.53, 15.48, 45.04], [-9.11, 10.41, 44.72], [-8.58, 7.88, 44.01], [-7.02, 13.36, 42.98], [-4.48, 13.66, 42.33], [-7.05, 10.06, 42.05], [-5.04, 16.16, 41.09], [-7.87, 12.17, 40.89], [-8.43, 8.08, 40.25], [-5.08, 12.86, 40.05], [-9.25, 10.2, 39.09], [-5.64, 15.35, 38.82], [-9.28, 6.91, 38.15], [-7.74, 12.38, 37.1], [-7.19, 9.89, 36.43], [-4.62, 13.48, 36.16], [-9.72, 9.57, 35.2], [-6.89, 13.55, 35.0], [-9.41, 6.71, 34.37], [-6.59, 10.7, 34.15], [-5.49, 15.53, 33.21], [-9.11, 10.39, 32.93], [-8.57, 7.89, 32.28], [-6.81, 13.39, 31.08], [-4.48, 14.04, 30.4], [-7.01, 10.05, 30.16], [-5.09, 16.34, 29.46], [-7.76, 12.39, 29.0], [-8.26, 8.41, 28.53], [-4.78, 12.92, 28.13], [-9.17, 10.32, 27.15], [-5.6, 15.38, 26.7], [-3.25, 15.42, 26.0], [-4.68, 10.12, 48.97], [-4.06, 7.71, 48.2], [-1.48, 11.36, 48.16], [-6.64, 7.34, 46.94], [-3.69, 11.51, 46.97], [-6.29, 4.56, 46.11], [-3.5, 8.5, 45.94], [-2.43, 13.29, 45.04], [-6.02, 8.22, 44.72], [-5.49, 5.69, 44.01], [-3.92, 11.17, 42.98], [-1.38, 11.47, 42.33], [-3.95, 7.87, 42.05], [-1.94, 13.98, 41.09], [-4.78, 9.98, 40.89], [-5.34, 5.89, 40.25], [-1.98, 10.67, 40.05], [-6.16, 8.02, 39.09], [-2.55, 13.17, 38.82], [-6.19, 4.72, 38.15], [-4.64, 10.19, 37.1], [-4.1, 7.7, 36.43], [-1.53, 11.29, 36.16], [-6.63, 7.38, 35.2], [-3.8, 11.37, 35.0], [-6.32, 4.52, 34.37], [-3.49, 8.51, 34.15], [-2.4, 13.34, 33.21], [-6.02, 8.2, 32.93], [-5.48, 5.7, 32.28], [-3.94, 11.13, 31.12], [-1.51, 11.33, 30.58], [-4.19, 7.75, 30.04], [-1.47, 14.16, 29.15], [-4.72, 10.0, 28.99], [-5.06, 6.07, 28.1], [-1.85, 10.66, 28.2], [-6.41, 8.39, 26.99], [-2.41, 13.22, 27.14], [-5.95, 4.74, 25.77]], "largest_force_eV_per_A": 0.05}, "notes_on_the_results": {"warnings": ["The joined cell has rearranged, moving an atom of S in Sb₂S₃ by 1.3 Å, and another search could end elsewhere."]}, "run_times": ["structure search with the learned potential PET-MAD and D3 (360 atoms): 1,861 s on 16 vCPUs (AMD EPYC).", "r²SCAN+rVV10 potentials and edges of a bulk crystal in our DFT code (40 atoms): 15 s on 16 vCPUs (AMD EPYC).", "HSE06 band edges of a bulk crystal in our DFT code (40 atoms): 206 s on 60 vCPUs (AMD EPYC).", "r²SCAN+rVV10 potentials and edges of a bulk crystal in our DFT code (20 atoms): 6 s on 16 vCPUs (AMD EPYC).", "HSE06 band edges of a bulk crystal in our DFT code (20 atoms): 18 s on 16 vCPUs (AMD EPYC).", "r²SCAN+rVV10 relaxation of a slab in our DFT code, 2 runs (360 atoms): 10,087 to 12,909 s each on 60 vCPUs (Intel Xeon).", "r²SCAN+rVV10 single point of a slab in our DFT code, 2 runs (360 atoms): 2,128 to 2,241 s each on 60 vCPUs (AMD EPYC, Intel Xeon).", "r²SCAN+rVV10 relaxation of a slab in our DFT code, 2 runs (200 atoms): 2,113 to 2,463 s each on 16 vCPUs (Intel Xeon).", "r²SCAN+rVV10 single point of a slab in our DFT code, 2 runs (200 atoms): 455 to 817 s each on 16 vCPUs (AMD EPYC, Intel Xeon).", "r²SCAN+rVV10 relaxation of a slab in our DFT code (160 atoms): 256 s on 16 vCPUs (Intel Xeon).", "r²SCAN+rVV10 single point of a slab in our DFT code (160 atoms): 153 s on 16 vCPUs (AMD EPYC)."]}